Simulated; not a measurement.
{"series": "Wet etching of Si(SiH₃)₃–Cl by H₃O⁺ (hydrolysis)", "what_changes": "the number of explicit waters", "about": "These values are gathered from the members' own records, and the series may have further members that aren't given here. A pair of members is compared in the methods that have both. The methods disagree on it if two put it in opposite orders, each by more than any stated margin, and it's otherwise too close to tell if one is within that margin. Signs are counted likewise. A percentage is null where the mean size is within the margin. Agreement between methods doesn't show that they're right.", "quantities": [{"quantity": "the free-energy barrier at 25 °C, in kJ/mol, as the largest rise from the separate reactants, their complex or an intermediate", "methods_and_checks": ["Each cluster is a free molecule, whose name gives the bond that breaks after a dash, or as atoms 1 and 2 of its SMILES, and one step's rate isn't a film's etch rate. The functionals' values are def2-TZVPD single points by PySCF 2.15.1, in SMD water unless another continuum is named, on B3LYP-D4's structures, which a learned potential proposed, and with B3LYP-D4's vibrations. Any CCSD(T) is Psi4 1.11's DLPNO, with MP2's correction to the basis limit and ωB97M-V's solvation. The separate reactants are the cluster alone, and the etchant with its waters, each at 1 mol/L but for water, which is pure. Every method's barrier is along the path whose top is the lowest found by ωB97M-V, though it may start from a minimum beside that path, and every method's highest free energy is on that same path, which needn't be the lowest by the other methods. These calculations missed their check against measurements. ωB97M-V's barriers are 13 kJ/mol (17%) off on average for molecules in water, and order 49 of 53 clearly different pairs rightly, but its differences are about as far off as the measured ones are large. Against films' etch rates it's 27 kJ/mol (30%) off for Si, Ge and their compounds, and 44 (54%) too low for metals' oxides. It orders only 24 of 35 clear pairs of films rightly, and wrongly makes nitride faster than silica in dilute HF, and Ge slower than Si in H₂O₂.", {"for": ["no further water molecules", "1 further water molecule"], "about": "The continuum alone hydrates a small ion too weakly, so with few waters the separate reactants lie too high, by tens of kJ/mol where there are none, and the levels above them are too low. The barrier can still be much higher, with so little water to carry a proton or hydrate the group that leaves."}, "Water's own path also runs in such a bath, so a barrier above water's doesn't mean that this etchant slows the step.", {"for": ["2 further water molecules", "3 further water molecules", "4 further water molecules", "6 further water molecules"], "about": "H₃O⁺ has to stay beside the bond, and one of its own few waters attacks, so its barrier is probably higher than in a bath. "}], "members": [{"member": "no further water molecules", "note": "Direct.", "ωB97M-V": 189.9, "PBE0-D3(BJ)": 185.2, "r²SCAN-D4": 184.7, "LC-ωPBE-D3(BJ)": 196.4, "CCSD(T)": 202.0, "ωB97M-V in C-PCM": 170.3}, {"member": "1 further water molecule", "note": "Direct. Its record lists a doubt.", "ωB97M-V": 116.0, "PBE0-D3(BJ)": 120.1, "r²SCAN-D4": 120.9, "LC-ωPBE-D3(BJ)": 119.0, "CCSD(T)": 123.1, "ωB97M-V in C-PCM": 120.3}, {"member": "2 further water molecules", "note": "Associative. Its record lists a doubt.", "PBE0-D3(BJ)": 84.2, "r²SCAN-D4": 82.4, "LC-ωPBE-D3(BJ)": 83.7, "CCSD(T)": 92.0, "ωB97M-V in C-PCM": 95.2}, {"member": "3 further water molecules", "note": "Associative.", "PBE0-D3(BJ)": 79.7, "r²SCAN-D4": 75.0, "LC-ωPBE-D3(BJ)": 81.1, "CCSD(T)": 92.9, "ωB97M-V in C-PCM": 94.3}, {"member": "4 further water molecules", "note": "Associative.", "PBE0-D3(BJ)": 51.7, "r²SCAN-D4": 49.4, "ωB97M-V in C-PCM": 68.5}, {"member": "6 further water molecules", "note": "Direct.", "PBE0-D3(BJ)": 51.6, "r²SCAN-D4": 48.9, "LC-ωPBE-D3(BJ)": 54.1, "ωB97M-V in C-PCM": 64.0}]}, {"quantity": "the path's highest free energy above the separate reactants at 25 °C, in kJ/mol", "methods_and_checks": ["Each cluster is a free molecule, whose name gives the bond that breaks after a dash, or as atoms 1 and 2 of its SMILES, and one step's rate isn't a film's etch rate. The functionals' values are def2-TZVPD single points by PySCF 2.15.1, in SMD water unless another continuum is named, on B3LYP-D4's structures, which a learned potential proposed, and with B3LYP-D4's vibrations. Any CCSD(T) is Psi4 1.11's DLPNO, with MP2's correction to the basis limit and ωB97M-V's solvation. The separate reactants are the cluster alone, and the etchant with its waters, each at 1 mol/L but for water, which is pure. Every method's barrier is along the path whose top is the lowest found by ωB97M-V, though it may start from a minimum beside that path, and every method's highest free energy is on that same path, which needn't be the lowest by the other methods. These calculations missed their check against measurements. ωB97M-V's barriers are 13 kJ/mol (17%) off on average for molecules in water, and order 49 of 53 clearly different pairs rightly, but its differences are about as far off as the measured ones are large. Against films' etch rates it's 27 kJ/mol (30%) off for Si, Ge and their compounds, and 44 (54%) too low for metals' oxides. It orders only 24 of 35 clear pairs of films rightly, and wrongly makes nitride faster than silica in dilute HF, and Ge slower than Si in H₂O₂.", {"for": ["no further water molecules", "1 further water molecule"], "about": "The continuum alone hydrates a small ion too weakly, so with few waters the separate reactants lie too high, by tens of kJ/mol where there are none, and the levels above them are too low. The barrier can still be much higher, with so little water to carry a proton or hydrate the group that leaves."}, "Water's own path also runs in such a bath, so a barrier above water's doesn't mean that this etchant slows the step.", {"for": ["2 further water molecules", "3 further water molecules", "4 further water molecules", "6 further water molecules"], "about": "H₃O⁺ has to stay beside the bond, and one of its own few waters attacks, so its barrier is probably higher than in a bath. "}], "members": [{"member": "no further water molecules", "ωB97M-V": 189.9, "PBE0-D3(BJ)": 185.2, "r²SCAN-D4": 184.7, "LC-ωPBE-D3(BJ)": 196.4, "CCSD(T)": 202.0, "ωB97M-V in C-PCM": 170.3}, {"member": "1 further water molecule", "ωB97M-V": 116.0, "PBE0-D3(BJ)": 120.1, "r²SCAN-D4": 120.9, "LC-ωPBE-D3(BJ)": 119.0, "CCSD(T)": 123.1, "ωB97M-V in C-PCM": 120.3}, {"member": "2 further water molecules", "PBE0-D3(BJ)": 84.2, "r²SCAN-D4": 82.4, "LC-ωPBE-D3(BJ)": 83.7, "CCSD(T)": 92.0, "ωB97M-V in C-PCM": 95.2}, {"member": "3 further water molecules", "PBE0-D3(BJ)": 79.7, "r²SCAN-D4": 75.0, "LC-ωPBE-D3(BJ)": 81.1, "CCSD(T)": 92.9, "ωB97M-V in C-PCM": 94.3}, {"member": "4 further water molecules", "PBE0-D3(BJ)": 51.7, "r²SCAN-D4": 49.4, "ωB97M-V in C-PCM": 68.5}, {"member": "6 further water molecules", "PBE0-D3(BJ)": 51.6, "r²SCAN-D4": 48.9, "LC-ωPBE-D3(BJ)": 54.1, "ωB97M-V in C-PCM": 64.0}]}]}